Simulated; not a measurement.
{"formula": "Cs3Sc2As3", "space_group": "P2_1/m", "property": "effective masses", "method": {"name": "r²SCAN+rVV10 without spin–orbit coupling or phonons, as the bare bands' conductivity masses, averaged over each edge's carriers at 300 K", "program": "The DFT code and BoltzTraP2 26.3.1", "known_error": "In our tests against HSE06 with spin–orbit coupling, r²SCAN's mean masses were 8% off for the electrons of 12 semiconductors and 13% off for the holes of nine, which were mostly too light."}, "notes": ["A carrier's mass is the harmonic mean over directions.", "The distance to the next band is the least at one k-point, among the states within 0.1 eV of the edge.", "Values are capped at 50 mₑ. A heavier mass is only rough, and the interpolation's noise can make it far too light.", "Coordinates of k are in the reciprocal axes of the conventional cell."], "caution": "The crystal's structure or ground state is in some doubt; see the notes after the results.", "values": {"electron_mass_mₑ": 2.2, "electron_masses_by_direction_mₑ": {"along b": 1.0, "at 2° from a": 2.6, "at 2° from the normal to the ab plane": "over 50"}, "electron_density_of_states_mass_mₑ": 2.7, "effective_density_of_conduction_states_at_300_K_per_cm3": 1.1e+20, "conduction_bottom_at": "zone-boundary point k = (0.5, 0, 0)", "distance_to_the_next_conduction_band_eV": 0.51, "hole_mass_mₑ": 0.8, "hole_masses_by_direction_mₑ": {"at 3° from c": 0.64, "along b": 0.66, "at 3° from the normal to the bc plane": 1.6}, "hole_density_of_states_mass_mₑ": 0.79, "effective_density_of_valence_states_at_300_K_per_cm3": 1.8e+19, "valence_top_at": "zone-boundary point k = (0.5, 0, −0.5)", "distance_to_the_next_valence_band_eV": 0.33}, "structure": {"cell": {"a": 8.021, "b": 6.641, "c": 11.493, "beta": 110.23}, "sites": [["Cs", "2e", 0.0172, 0.25, 0.1412], ["Cs", "2e", 0.348, 0.25, 0.9433], ["Cs", "2e", 0.9613, 0.25, 0.5902], ["Sc", "4f", 0.4854, 0.5011, 0.3427], ["As", "2e", 0.3405, 0.25, 0.468], ["As", "2e", 0.665, 0.25, 0.259], ["As", "2e", 0.7235, 0.25, 0.8192]], "relaxed_in": "r²SCAN+rVV10", "starting_structure": "a guess, made by putting other elements into another crystal's structure, and relaxing or resizing it with learned potentials"}, "ground_state": {"method": "r²SCAN+rVV10", "program": "dft", "energy_above_hull_meV_per_atom": 17, "magnetic_order": "none"}, "notes_on_the_results": {"notes": ["Electrons, whose edge lies at the zone-boundary point k = (0.5, 0, 0): 1.03 mₑ along b, 2.56 at 2° from a and 65 at 2° from the normal to the ab plane, with a harmonic mean of 2.17. Their density-of-states mass, with all bands and valleys, is 2.75 mₑ. At the edge's own wavevector, the next band lies 0.88 eV higher. Among the states within 0.1 eV of the edge, that vertical distance falls to about 0.51 eV.", "The remaining notes are on the crystal's structure and ground state.", "At its size, the gap in r²SCAN+rVV10 is typically 20 to 40% too narrow, by our tests, and can be under half the real one."]}, "run_times": {"this_property": ["r²SCAN+rVV10 single point with band energies, 5 runs (16 atoms, 36 k-points): from 16 s (bands at 33 k-points) to 85 s (bands at 163 k-points) on 16 vCPUs (Intel Xeon), summing to 3.9 min.", "BoltzTraP2, band interpolation and Boltzmann transport (16 atoms, 3 bands, 421 irreducible k-points): 3 s on 4 vCPUs (Intel Xeon).", "Together these used 63 vCPU-minutes."]}}